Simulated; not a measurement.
{"material": "amorphous Ge₃₁Se₆₉", "family": "chalcogenide glasses", "design": {"Ge": 31, "As": 0, "Sb": 0, "Si": 0, "Ga": 0, "chalcogens": {"Se": 100}}, "nominal_atomic_percent": {"Ge": 31, "Se": 69.0}, "method": "One small cell of this glass, which a learned potential quenched from the melt. r²SCAN-D3 in the DFT code relaxed the atoms without spin, in a cell whose volume the potential had set, and HSE06 was run on the result. A gap lies between a cell's highest filled and lowest empty levels at Γ. The gap without tail states leaves about four orbitals per hundred atoms out of each band. The formation energy is from the elements' crystals, with no correction. The quench is many orders of magnitude faster than any real melt's, and the glass has no hydrogen or pores, so a deposited film may be denser or lighter. This composition may crystallise or unmix when it is really melted. In tests r²SCAN-D3 lowered the potential's resting cells by 20 to 75 meV/atom, so the potential's structures are approximate.", "check_against_measurements": "None of these values has been checked against measurements.", "atoms_in_the_cell": {"Ge": 25, "Se": 56}, "shows_crystalline_order": false, "formation_energy_ev_per_atom": -0.182, "r2scan_gap_ev": 0.713, "r2scan_gap_without_tail_states_ev": 1.688, "hse06_gap_ev": 1.263, "hse06_gap_without_tail_states_ev": 2.28, "relaxation": {"converged": true, "steps": 21, "energy_change_ev": -1.747, "largest_force_left_ev_per_angstrom": 0.038}, "structure_from_the_learned_potential": {"cubic_cell_side_angstrom": 13.873, "positions_angstrom": {"Ge": [[8.298, 12.831, 10.528], [9.509, 11.108, 4.606], [5.565, 0.524, 8.896], [12.675, 2.128, 8.079], [6.123, 3.858, 8.177], [13.069, 6.482, 11.188], [12.486, 10.292, 4.964], [13.046, 3.84, 5.47], [13.781, 4.572, 1.836], [2.163, 12.611, 0.292], [13.256, 0.6, 10.742], [8.08, 6.922, 1.263], [1.776, 4.793, 13.17], [13.754, 6.287, 7.414], [12.575, 13.477, 13.107], [1.432, 9.19, 5.616], [2.693, 13.522, 10.593], [6.4, 6.315, 10.022], [8.469, 10.498, 8.03], [3.804, 0.631, 2.824], [3.371, 11.645, 3.61], [5.171, 5.944, 13.356], [11.463, 6.784, 13.864], [6.533, 2.944, 3.555], [9.581, 13.456, 0.16]], "Se": [[0.102, 3.211, 13.776], [4.488, 7.228, 1.374], [11.85, 2.54, 10.229], [5.325, 6.069, 7.917], [0.157, 13.508, 1.16], [0.182, 9.179, 3.583], [12.471, 7.424, 9.073], [8.505, 13.525, 2.291], [1.988, 7.196, 6.808], [12.35, 6.111, 5.494], [3.974, 3.899, 13.094], [7.273, 1.654, 5.46], [5.399, 12.924, 3.582], [1.532, 1.634, 11.092], [11.337, 2.333, 6.148], [1.942, 13.496, 4.001], [9.72, 8.344, 0.322], [11.021, 1.394, 13.676], [4.371, 2.326, 7.889], [10.61, 12.263, 10.424], [11.064, 11.657, 13.725], [4.143, 2.861, 3.453], [11.199, 5.264, 12.067], [1.869, 11.746, 11.953], [2.57, 12.733, 8.318], [2.952, 10.671, 1.471], [8.507, 7.443, 9.899], [11.734, 5.734, 2.123], [8.025, 3.441, 6.781], [13.198, 8.111, 12.916], [0.567, 3.798, 7.545], [1.324, 5.471, 10.921], [7.745, 11.726, 6.114], [1.616, 6.128, 1.267], [7.94, 0.688, 8.936], [7.408, 5.18, 13.691], [8.433, 11.086, 2.495], [6.808, 4.011, 10.459], [7.617, 13.464, 12.712], [8.414, 8.136, 7.661], [3.722, 0.538, 0.431], [10.76, 11.071, 8.379], [7.119, 10.875, 9.943], [6.417, 8.585, 1.631], [13.435, 13.797, 8.386], [11.522, 12.386, 4.424], [7.708, 2.277, 1.683], [4.976, 7.451, 11.536], [4.902, 0.254, 11.153], [13.831, 10.524, 6.904], [3.634, 10.012, 5.299], [4.843, 12.525, 7.62], [6.573, 5.312, 4.03], [8.735, 5.929, 3.348], [0.477, 3.097, 3.639], [10.502, 9.006, 5.118]]}}, "structure_relaxed_by_dft": {"cubic_cell_side_angstrom": 13.873, "positions_angstrom": {"Ge": [[8.22, 12.79, 10.511], [9.235, 10.753, 4.237], [5.629, 0.806, 8.816], [12.535, 1.969, 8.219], [6.649, 4.188, 8.277], [13.209, 6.46, 11.448], [12.197, 10.003, 4.906], [13.039, 3.729, 5.579], [13.812, 4.552, 1.874], [1.991, 12.618, 0.084], [13.15, 0.735, 10.936], [7.983, 7.145, 1.573], [1.973, 4.771, 13.4], [13.68, 6.108, 7.546], [12.336, 13.664, 13.147], [1.171, 8.867, 5.394], [2.618, 13.81, 10.424], [6.933, 6.614, 10.171], [8.598, 10.616, 7.813], [3.897, 0.248, 2.706], [3.13, 11.278, 3.235], [5.293, 6.085, 13.415], [11.42, 6.721, 0.126], [6.749, 2.769, 3.696], [9.325, 13.532, 0.122]], "Se": [[0.471, 3.042, 0.136], [4.479, 7.238, 1.429], [11.504, 2.413, 10.264], [6.104, 6.469, 7.942], [13.865, 13.497, 1.063], [13.744, 8.948, 3.426], [12.792, 7.42, 9.29], [8.389, 13.764, 2.287], [1.814, 6.801, 6.461], [11.976, 5.82, 5.912], [4.182, 3.986, 13.19], [7.574, 1.674, 5.696], [5.298, 12.252, 3.088], [1.384, 1.858, 11.076], [11.606, 1.904, 6.065], [1.906, 13.257, 3.767], [9.848, 8.362, 0.743], [10.765, 1.537, 13.601], [4.73, 2.856, 8.008], [10.5, 12.081, 10.337], [10.879, 11.801, 13.491], [4.369, 2.399, 3.48], [11.377, 5.155, 12.212], [1.699, 11.961, 11.672], [2.494, 13.503, 8.029], [2.527, 10.5, 1.061], [8.902, 7.979, 10.343], [11.676, 5.459, 2.158], [8.443, 3.509, 6.814], [13.068, 8.186, 13.065], [0.509, 3.685, 7.661], [1.533, 5.658, 11.235], [7.493, 11.193, 5.786], [1.551, 6.208, 1.386], [7.979, 0.866, 9.121], [7.512, 5.4, 0.032], [8.421, 10.9, 2.098], [7.465, 4.311, 10.51], [7.39, 13.164, 12.702], [9.379, 8.346, 8.086], [3.593, 0.47, 0.35], [10.443, 12.129, 7.959], [6.996, 11.027, 9.519], [6.279, 8.81, 1.586], [13.382, 13.697, 8.692], [11.241, 12.092, 4.401], [8.234, 2.388, 1.94], [5.206, 7.52, 11.543], [4.82, 0.422, 11.029], [13.596, 10.085, 6.827], [3.368, 9.646, 4.948], [4.723, 12.923, 7.514], [6.339, 5.093, 4.03], [8.398, 6.16, 3.731], [0.488, 3.156, 3.748], [10.232, 8.688, 4.968]]}}, "run_times": ["a learned potential's quench at 0.5 K/ps in LAMMPS, 4 melts to a run, 4 runs (400 atoms): 5,438 to 5,579 s each on 4 vCPUs (AMD EPYC).", "a learned potential's quench of 6 small cells in LAMMPS (81 atoms): 203 s on 4 vCPUs (AMD EPYC).", "r²SCAN-D3 relaxation, 6 runs (80 to 81 atoms): 71 to 384 s each on 16 vCPUs (AMD EPYC).", "r²SCAN-D3 single point, 6 runs (80 to 81 atoms): 11 to 34 s each on 16 vCPUs (AMD EPYC, Intel Xeon).", "HSE06 single point, 6 runs (80 to 81 atoms): 32 to 120 s each on 16 vCPUs (AMD EPYC, Intel Xeon)."]}